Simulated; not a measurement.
{"material": "P-62m Pd₂Ge(10-11) on Fm-3m NaI(110)", "family": "metals on semiconductors and insulators", "design": {"substrate": "NaI", "film": "Pd2Ge", "fit": 1}, "method": "One abrupt interface between two stoichiometric slabs in vacuum, at 0 K, with the film strained to the substrate. Indices are on the axes of each space group's standard setting. Each crystal was relaxed beforehand in r²SCAN+rVV10 in VASP. The learned potential PET-MAD ranked its faces and endings, and with D3 chose the arrangement, and but for magnetic metals and some other magnets set the film's thinning and inner displacements and each slab's far face, which DFT holds as they are. r²SCAN+rVV10 in our DFT code (PAW, 480 eV, dipole correction) relaxed up to 6 Å on each side of the interface, and the same atoms of each slab alone, for up to three pairs of endings. The values are those of the pair with the highest work of separation less the cost of its two cuts, which is the potential's less what the bare slabs gain in DFT. Band edges are those of the unstrained bulk crystals in HSE06, plus any spin–orbit shift from r²SCAN in VASP, lined up by the atoms' potentials in each slab's middle, and followed to the interface along any field there.", "check_against_measurements": {"summary": "The barriers were compared with published measurements on 249 pairs, whatever face was measured and with a pair's two barriers related by its measured gap, and were 0.45 eV off for electrons and 0.53 for holes (root mean square), with the largest misses on wide gaps. Their differences between two substrates under one metal beat predicting none, though for electrons only narrowly without the gaps of over 5 eV, but those between two metals on one substrate didn't: they were 0.44 eV off against 0.38, though 70% of those measured at 0.2 eV or more had the right sign. The works were compared with those of 62 pairs, mostly from liquid drops on ceramics or glass and then raised by 28% (the median by which the solid metals' calculated surface energies exceed their liquids' measured surface tensions), and were 0.76 J/m² too high on average, most of all on nitrides, SiC and diamond, and their differences were worse than predicting none (1.04 against 0.54 J/m²). The dipole is unchecked. Where two metals' barriers were calculated to differ by 0.65 eV or more, the measured difference was typically a third of that, so a ranking of metals is the calculation's, and may not hold in real contacts. The 25 electron barriers that were calculated at 0.6 eV or less, with 1.5 eV or more for holes, were 0.5 eV too low on average. About a fifth of the library was added after this comparison: most of its magnets, ordered alloys and semimetals, every crystal of over 24 atoms, and those with Pr, Nd or a noble gas. Eleven electron barriers with those metals, seven of them Cr's, were then 0.77 eV off, or 0.43 without Cr on BN, which was 2.2 eV too low. Three more were stopped unfinished.", "properties": {"electron barrier": {"bar": "missed, with an error in a change of substrate of 0.63 eV, against a bar of 0.40 and 1.31 for predicting no change", "least_change_taken_as_resolved": "0.65 eV"}, "hole barrier": {"bar": "missed, with an error in a change of substrate of 0.80 eV, against a bar of 0.40 and 1.71 for predicting no change", "least_change_taken_as_resolved": "0.8 eV"}}, "failed": {"a barrier's change between two metals on one substrate": "an error of 0.44 eV, against a bar of 0.40 and 0.38 for predicting no change", "work of separation": "an error in a change of 1.04 J/m², against a bar of 0.45 and 0.54 for predicting no change"}}, "known_limit": "Against measurements of liquid metals on crystals with a gap, this method's works of separation did worse than predicting no change. They are those of ideal, clean faces, and can be many times the measured ones, above all on diamond, SiC and nitrides. Our DFT code often warns that a k-mesh, which is shifted off Γ, lacks the crystal's symmetry. For 107 bulk crystals with that warning, the HSE06 gaps were within 0.1 eV of VASP's. Its effect on the slabs is untested.", "warnings": ["Nothing tests how far the two crystals would react in time, or whether this interface could be grown. Other faces, endings or oxygen contents can give very different values."], "substrate": {"formula": "NaI", "space_group": "Fm-3m", "lattice_lengths_A": [6.381, 6.381, 6.381], "face": "(110)", "cells_in_the_ending": 1, "outer_planes_before_relaxing": "NaI, NaI at 2.3 Å", "on_the_relaxed_bare_face": "each element's outermost atom lies at a depth of 0.0 Å for I and 0.3 Å for Na", "hse06_gap_eV": 4.47, "r2scan_rvv10_gap_without_spin_orbit_coupling_eV": 4.49, "spin_orbit_coupling_included": true, "bare_ionisation_energy_eV": 6.18, "bare_electron_affinity_eV": 1.71}, "film": {"formula": "Pd2Ge", "space_group": "P-62m", "lattice_lengths_A": [6.668, 6.668, 3.485], "face": "(10-11)", "cells_in_the_ending": 1, "outer_planes_before_relaxing": "Pd, Pd at 0.3 Å, PdGe at 0.9 Å, PdGe at 1.5 Å", "on_the_relaxed_bare_face": "each element's outermost atom lies at a depth of 0.0 Å for Pd and 0.9 Å for Ge", "note": "The lattice lengths are the unstrained crystal's, and the bare levels the strained film's.", "bare_work_function_eV": 4.53}, "fit": "2 cells of Pd₂Ge(10-11) on 3 of NaI(110), with [1-210] along [001], in 86.4 Å² and 120 atoms; the film is strained by +0.3% and −4.3% in the plane and +3.3% along its normal", "values": {"electron_barrier_eV": 2.0, "hole_barrier_eV": 2.47, "work_of_separation_J_per_m2": 0.74, "shortest_distance_across_A": 2.69, "interface_dipole_eV": 0.82}, "standard_errors": {}, "definitions": {"electron_barrier_eV": "The substrate's conduction edge less the Fermi level.", "hole_barrier_eV": "The Fermi level less the substrate's valence edge.", "work_of_separation_J_per_m2": "The energy to part the interface into two relaxed slabs, with the film still strained.", "shortest_distance_across_A": "The shortest distance between an atom of the substrate and one of the film.", "interface_dipole_eV": "How far joining raises the film's levels against the substrate's, from where a common vacuum level puts them."}, "search": ["the learned potential PET-MAD, with D3's dispersion, relaxed 30 placings of 3 pairs of endings, and has a work of separation of 0.85 J/m² for this one", "NaI ends, before relaxing and in one cell of its face, in NaI, NaI at 2.3 Å", "Pd₂Ge ends, before relaxing and in one cell of its face, in Pd, Pd at 0.3 Å, PdGe at 0.9 Å, PdGe at 1.5 Å"], "other_endings": ["in the same DFT with Pd₂Ge ending in Pd, PdGe at 0.6 Å, PdGe at 1.2 Å, PdGe at 1.8 Å, which ranks 0.12 J/m² behind: electron barrier 2.10 eV, hole barrier 2.37 eV, dipole +0.76 eV and work of separation 0.62 J/m², with a bare work function of 4.56 eV for Pd₂Ge and Pd–I nearest across (its joined cell's furthest atom, of I, moved 0.55 Å)", "in the same DFT with Pd₂Ge ending in PdGe, PdGe at 0.7 Å, PdGe at 1.3 Å, Pd at 1.9 Å, which ranks 0.28 J/m² behind: electron barrier 2.19 eV, hole barrier 2.28 eV, dipole +0.69 eV and work of separation 0.49 J/m², with a bare work function of 4.58 eV for Pd₂Ge and Pd–I nearest across (its joined cell's furthest atom, of Ge, moved 0.68 Å)"], "bonding": "shortest distance across 2.69 Å (Pd–I, the film's atom first); contacts within 1.17 times their covalent radii and 0.7 Å of both atoms' shortest: Pd–I 5.8 per nm² at 2.69–3.01 Å, Pd–Na 6.9 per nm² at 3.00–3.36 Å, Ge–Na 2.3 per nm² at 3.08–3.17 Å", "structure": {"cell_A": [[0.0, 6.381, 0.0], [-13.536, 0.0, 0.0], [0.0, 0.0, 43.2]], "symbols": "Na I Na I Na I Na I Na I Na I Na I Na I Na I Na I Na I Na I Na I Na I Na I Na I Na I Na I Na I Na I Na I Na I Na I Na I Pd Pd Ge Pd Ge Ge Pd Pd Pd Pd Pd Ge Pd Ge Ge Pd Pd Pd Pd Pd Ge Pd Ge Ge Pd Pd Pd Pd Pd Ge Pd Ge Ge Pd Pd Pd Pd Pd Ge Pd Ge Ge Pd Pd Pd Pd Pd Ge Pd Ge Ge Pd Pd Pd Pd Pd Ge Pd Ge Ge Pd Pd Pd Pd Pd Ge Pd Ge Ge Pd Pd Pd", "substrate_atoms": 48, "positions_from_the_learned_potential_A": [[-6.77, 3.2, 7.26], [-6.77, 0.0, 7.0], [-9.02, 0.0, 9.19], [-9.02, 3.19, 9.32], [-6.77, 3.19, 11.54], [-6.77, 0.0, 11.54], [-9.02, 0.0, 13.8], [-9.02, 3.19, 13.8], [-6.77, 3.19, 16.06], [-6.77, 0.0, 16.06], [-9.02, 0.0, 18.28], [-8.99, 3.2, 18.31], [-6.73, 3.14, 20.58], [-6.78, 6.34, 20.67], [-9.06, 0.17, 22.95], [-9.16, 3.28, 22.56], [-2.26, 3.2, 7.26], [-2.25, 0.0, 7.0], [-4.51, 0.0, 9.19], [-4.51, 3.19, 9.32], [-2.26, 3.19, 11.54], [-2.26, 0.0, 11.54], [-4.51, 0.0, 13.8], [-4.51, 3.19, 13.8], [-2.26, 3.19, 16.06], [-2.26, 0.0, 16.06], [-4.56, 6.38, 18.25], [-4.55, 3.18, 18.33], [-2.23, 3.13, 20.33], [-2.31, 6.32, 20.49], [-4.52, 5.97, 22.75], [-4.15, 2.87, 22.77], [-11.28, 3.2, 7.26], [-11.28, 0.0, 7.0], [-13.53, 0.0, 9.19], [-0.0, 3.19, 9.32], [-11.28, 3.19, 11.54], [-11.28, 0.0, 11.54], [0.0, 0.0, 13.8], [0.0, 3.19, 13.8], [-11.28, 3.19, 16.06], [-11.28, 0.0, 16.06], [-13.52, 6.38, 18.23], [-13.53, 3.19, 18.27], [-11.3, 3.31, 20.41], [-11.28, 0.11, 20.56], [-0.09, 0.37, 22.54], [-0.06, 3.46, 22.64], [-7.95, 4.43, 36.2], [-10.47, 5.59, 35.81], [-10.13, 3.22, 35.74], [-12.58, 3.82, 35.16], [-12.7, 0.02, 35.46], [-8.41, 6.35, 34.75], [-8.09, 2.3, 34.5], [-10.77, 1.44, 34.18], [-6.76, 4.83, 33.7], [-9.6, 4.45, 33.37], [-12.21, 5.59, 33.01], [-11.92, 3.19, 32.68], [-7.69, 0.64, 32.18], [-7.68, 3.15, 32.17], [-10.29, 6.35, 31.72], [-9.95, 2.34, 31.47], [-12.55, 1.26, 30.97], [-8.68, 4.85, 30.66], [-11.55, 4.45, 30.34], [-7.41, 2.34, 29.82], [-7.05, 6.35, 29.6], [-9.68, 0.61, 29.15], [-9.66, 3.17, 29.15], [-12.2, 6.34, 28.62], [-11.87, 2.36, 28.38], [-7.76, 4.49, 27.93], [-10.62, 4.81, 27.55], [-6.68, 1.28, 27.27], [-9.29, 2.27, 26.87], [-9.03, 6.32, 26.43], [-11.59, 0.63, 26.16], [-11.5, 3.09, 25.94], [-7.3, 3.2, 25.7], [-6.96, 5.57, 25.38], [-9.53, 4.37, 25.0], [-12.34, 4.95, 24.6], [-1.18, 1.24, 36.2], [-3.71, 2.4, 35.81], [-3.36, 0.03, 35.74], [-5.81, 0.63, 35.16], [-5.93, 3.21, 35.46], [-1.64, 3.16, 34.75], [-1.32, 5.49, 34.5], [-4.0, 4.63, 34.18], [-13.53, 1.64, 33.7], [-2.83, 1.26, 33.37], [-5.44, 2.4, 33.01], [-5.15, 6.38, 32.68], [-0.93, 3.83, 32.18], [-0.92, 6.34, 32.17], [-3.53, 3.16, 31.72], [-3.18, 5.53, 31.47], [-5.78, 4.46, 30.97], [-1.92, 1.66, 30.66], [-4.78, 1.26, 30.34], [-0.63, 5.55, 29.83], [-0.29, 3.16, 29.62], [-2.85, 3.82, 29.09], [-2.87, 6.36, 29.12], [-5.43, 3.16, 28.64], [-5.1, 5.55, 28.36], [-0.95, 1.3, 27.86], [-3.83, 1.63, 27.59], [-13.48, 4.41, 27.27], [-2.51, 5.52, 26.76], [-2.2, 3.14, 26.51], [-4.78, 3.84, 26.16], [-4.72, 6.32, 25.92], [-0.53, 6.34, 25.58], [-0.21, 2.35, 25.26], [-2.78, 1.23, 24.94], [-5.69, 1.73, 24.65]], "relaxed_positions_A": [[-6.77, 3.2, 7.26], [-6.77, 0.0, 7.0], [-9.02, 0.0, 9.19], [-9.02, 3.19, 9.32], [-6.77, 3.19, 11.54], [-6.77, 0.0, 11.54], [-9.02, 0.0, 13.8], [-9.02, 3.19, 13.8], [-6.77, 3.19, 16.06], [-6.77, 0.0, 16.06], [-8.99, 0.01, 18.35], [-8.98, 3.2, 18.3], [-6.7, 3.13, 20.65], [-6.76, 6.34, 20.7], [-9.1, 0.28, 23.1], [-9.14, 3.37, 22.57], [-2.26, 3.2, 7.26], [-2.25, 0.0, 7.0], [-4.51, 0.0, 9.19], [-4.51, 3.19, 9.32], [-2.26, 3.19, 11.54], [-2.26, 0.0, 11.54], [-4.51, 0.0, 13.8], [-4.51, 3.19, 13.8], [-2.26, 3.19, 16.06], [-2.26, 0.0, 16.06], [-4.58, 6.38, 18.31], [-4.54, 3.19, 18.3], [-2.21, 3.14, 20.35], [-2.28, 6.32, 20.47], [-4.46, 5.91, 22.82], [-4.14, 2.82, 22.75], [-11.28, 3.2, 7.26], [-11.28, 0.0, 7.0], [-13.53, 0.0, 9.19], [-0.0, 3.19, 9.32], [-11.28, 3.19, 11.54], [-11.28, 0.0, 11.54], [0.0, 0.0, 13.8], [0.0, 3.19, 13.8], [-11.28, 3.19, 16.06], [-11.28, 0.0, 16.06], [-13.51, 6.38, 18.28], [-13.52, 3.19, 18.23], [-11.32, 3.32, 20.44], [-11.27, 0.13, 20.56], [-0.07, 0.36, 22.59], [-0.06, 3.45, 22.63], [-7.97, 4.41, 36.23], [-10.5, 5.58, 35.85], [-10.16, 3.21, 35.77], [-12.61, 3.8, 35.19], [-12.73, 0.01, 35.5], [-8.44, 6.33, 34.79], [-8.12, 2.28, 34.54], [-10.79, 1.42, 34.21], [-6.79, 4.82, 33.73], [-9.63, 4.44, 33.41], [-12.24, 5.58, 33.04], [-11.95, 3.17, 32.71], [-7.72, 0.63, 32.21], [-7.71, 3.14, 32.21], [-10.32, 6.34, 31.75], [-9.97, 2.33, 31.51], [-12.57, 1.25, 31.0], [-8.71, 4.84, 30.7], [-11.58, 4.44, 30.37], [-7.42, 2.33, 29.86], [-7.06, 6.33, 29.64], [-9.65, 0.6, 29.15], [-9.67, 3.15, 29.18], [-12.21, 6.33, 28.67], [-11.88, 2.34, 28.41], [-7.76, 4.48, 27.97], [-10.63, 4.79, 27.6], [-6.68, 1.29, 27.3], [-9.29, 2.28, 26.88], [-9.02, 6.33, 26.53], [-11.59, 0.61, 26.17], [-11.51, 3.06, 25.97], [-7.29, 3.2, 25.73], [-6.97, 5.58, 25.44], [-9.55, 4.39, 25.05], [-12.36, 4.92, 24.62], [-1.21, 1.22, 36.23], [-3.73, 2.39, 35.85], [-3.39, 0.02, 35.77], [-5.84, 0.61, 35.19], [-5.96, 3.2, 35.5], [-1.67, 3.14, 34.79], [-1.35, 5.48, 34.54], [-4.02, 4.61, 34.21], [-13.56, 1.63, 33.73], [-2.86, 1.25, 33.41], [-5.47, 2.39, 33.04], [-5.18, 6.37, 32.71], [-0.95, 3.82, 32.21], [-0.94, 6.33, 32.21], [-3.55, 3.15, 31.75], [-3.21, 5.52, 31.51], [-5.81, 4.44, 31.0], [-1.94, 1.65, 30.7], [-4.81, 1.25, 30.37], [-0.65, 5.54, 29.86], [-0.3, 3.14, 29.65], [-2.86, 3.82, 29.13], [-2.89, 6.35, 29.15], [-5.43, 3.16, 28.69], [-5.11, 5.54, 28.39], [-0.95, 1.29, 27.9], [-3.83, 1.65, 27.63], [-13.47, 4.42, 27.3], [-2.51, 5.52, 26.79], [-2.19, 3.15, 26.55], [-4.79, 3.84, 26.18], [-4.71, 6.31, 25.96], [-0.54, 6.33, 25.6], [-0.22, 2.33, 25.31], [-2.82, 1.25, 24.95], [-5.69, 1.73, 24.67]], "largest_force_eV_per_A": 0.02}, "run_times": ["structure search with the learned potential PET-MAD and D3 (120 atoms): 219 s on 16 vCPUs (AMD EPYC).", "r²SCAN+rVV10 potentials and edges of a bulk crystal in our DFT code (2 atoms): 7 s on 16 vCPUs (Intel Xeon).", "HSE06 band edges of a bulk crystal in our DFT code (2 atoms): 5 s on 16 vCPUs (AMD EPYC).", "r²SCAN+rVV10 relaxation of a slab in our DFT code, 7 runs (48 to 120 atoms): 22 to 800 s each on 16 vCPUs (AMD EPYC, Intel Xeon).", "r²SCAN+rVV10 single point of a slab in our DFT code, 3 runs (120 atoms): 177 to 281 s each on 60 vCPUs (AMD EPYC, Intel Xeon).", "r²SCAN+rVV10 single point of a slab in our DFT code, 4 runs (48 to 72 atoms): 47 to 203 s each on 16 vCPUs (AMD EPYC, Intel Xeon)."]}